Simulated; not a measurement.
{"formula": "HgP2", "space_group": "P4_32_12", "property": "effective masses", "method": {"name": "r²SCAN without spin–orbit coupling or phonons, as the bare bands' conductivity masses, averaged over each edge's carriers at 300 K", "program": "The DFT code and BoltzTraP2 26.3.1", "known_error": "In our tests against HSE06 with spin–orbit coupling, r²SCAN's mean masses were 8% off for the electrons of 12 semiconductors and 13% off for the holes of nine, which were mostly too light."}, "notes": ["A carrier's mass is the harmonic mean over directions.", "The distance to the next band is the least at one k-point, among the states within 0.1 eV of the edge.", "Spin–orbit coupling on its heavy atoms can change the masses markedly.", "Coordinates of k are in the reciprocal axes of the conventional cell.", "The remaining notes are on the crystal's structure and ground state.", "The gap in r²SCAN is typically 20 to 30% too narrow, by our tests."], "structure": {"cell": {"a": 5.291, "c": 19.747}, "sites": [["Hg", "8b", 0.1294, 0.3486, 0.2047], ["P", "8b", 0.0181, 0.0192, 0.6257], ["P", "8b", 0.1892, 0.708, 0.4343]], "relaxed_in": "r²SCAN", "starting_structure": "a guess, made by putting other elements into another crystal's structure, and relaxing or resizing it with learned potentials"}, "values": {"electron_mass_mₑ": 0.25, "electron_masses_by_direction_mₑ": {"in the ab plane": 0.27, "along c": 0.22}, "electron_density_of_states_mass_mₑ": 0.4, "effective_density_of_conduction_states_at_300_K_per_cm3": 6.3e+18, "conduction_bottom_at": "M", "distance_to_the_next_conduction_band_eV": 0.0, "hole_mass_mₑ": 0.61, "hole_masses_by_direction_mₑ": {"in the ab plane": 0.86, "along c": 0.38}, "hole_density_of_states_mass_mₑ": 1.9, "effective_density_of_valence_states_at_300_K_per_cm3": 6.6e+19, "valence_top_at": "near k = (0.29, 0.29, 0)", "distance_to_the_next_valence_band_eV": 0.0}, "ground_state": {"method": "r²SCAN", "program": "dft", "energy_above_hull_meV_per_atom": 0, "magnetic_order": "none"}, "notes_on_the_results": {"notes": ["Two bands meet at the conduction bottom, to within 5 meV."]}, "run_times": {"this_property": ["r²SCAN single point with band energies, 6 runs (24 atoms, 18 k-points): from 15 s (bands at 24 k-points) to 4.5 min (bands at 320 k-points) on 16 vCPUs (Intel Xeon), summing to 12 min.", "r²SCAN single point with band energies (24 atoms, 18 k-points, bands at 1 k-point): 20 s on 4 vCPUs (Intel Xeon).", "BoltzTraP2, band interpolation and Boltzmann transport (24 atoms, 9 bands, 608 irreducible k-points): 13 s on 4 vCPUs (AMD EPYC).", "Together these used 3.2 vCPU-hours."]}}